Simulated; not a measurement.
{"material": "amorphous Sb₂₂S₅₃.₈Se₂₄.₂", "family": "chalcogenide glasses", "design": {"Ge": 0, "As": 0, "Sb": 22, "Si": 0, "Ga": 0, "chalcogens": {"S": 69, "Se": 31}}, "nominal_atomic_percent": {"Sb": 22, "S": 53.82, "Se": 24.18}, "method": "One small cell of this glass. Two learned potentials were used, both NEPs fitted to r²SCAN-D3. The second is the first, fitted further with 1,739 structures of Sb with S, Se or Te. The second quenched this cell from the melt, at the density of its own larger glasses. The first's quench, which is also among the runs, only gave the glass's own record its density. r²SCAN-D3 in the DFT code relaxed the atoms without spin, with the volume held, and HSE06 was run on the result. A gap lies between a cell's highest filled and lowest empty levels at Γ. The gap without tail states leaves about four orbitals per hundred atoms out of each band. The formation energy is from the elements' crystals, with no correction. The quench is many orders of magnitude faster than any real melt's, and the glass has no hydrogen or pores, so a deposited film may be denser or lighter. This composition may crystallise or unmix when it is really melted. The potentials' structures are approximate, which can leave the gaps a little too narrow, and the second's haven't been compared with measurements. No glass with Sb and without Ge was compared with measurements.", "check_against_measurements": "None of these values has been checked against measurements.", "atoms_in_the_cell": {"S": 44, "Sb": 18, "Se": 20}, "shows_crystalline_order": false, "formation_energy_ev_per_atom": -0.044, "r2scan_gap_ev": null, "r2scan_gap_without_tail_states_ev": 1.622, "hse06_gap_ev": null, "hse06_gap_without_tail_states_ev": 2.178, "relaxation": {"converged": true, "largest_force_left_ev_per_angstrom": 0.026}, "structure_from_the_learned_potential": {"cubic_cell_side_angstrom": 13.314, "positions_angstrom": {"S": [[11.766, 3.238, 4.248], [11.531, 3.414, 0.008], [5.628, 12.387, 11.595], [4.828, 8.556, 4.609], [12.233, 11.145, 9.635], [7.263, 2.957, 7.977], [9.033, 1.334, 5.31], [7.246, 12.049, 1.413], [13.088, 5.194, 6.565], [8.942, 9.489, 8.34], [8.051, 6.824, 4.636], [12.602, 0.327, 1.178], [10.859, 10.463, 1.328], [11.504, 2.498, 11.574], [1.492, 4.758, 12.071], [8.851, 5.162, 12.787], [5.69, 13.2, 7.073], [0.098, 12.295, 8.444], [9.213, 5.968, 8.067], [9.26, 11.361, 11.237], [0.203, 3.93, 5.004], [3.622, 2.929, 7.899], [3.012, 7.403, 7.864], [11.924, 10.172, 6.163], [0.163, 10.908, 4.971], [1.711, 12.791, 9.581], [2.773, 5.452, 3.978], [10.462, 11.488, 5.862], [2.237, 9.797, 10.858], [10.56, 4.881, 3.894], [4.157, 2.455, 11.685], [2.064, 3.799, 8.868], [9.175, 10.563, 4.43], [6.057, 3.945, 1.13], [10.941, 2.717, 7.902], [5.509, 5.513, 6.559], [6.395, 7.566, 0.401], [3.767, 13.008, 6.528], [8.249, 0.183, 2.442], [2.815, 4.622, 0.333], [6.509, 6.982, 9.847], [8.183, 1.458, 12.869], [5.393, 8.652, 10.186], [12.74, 7.597, 3.778]], "Sb": [[10.276, 4.213, 9.713], [13.285, 10.148, 1.264], [11.293, 6.623, 5.59], [7.561, 4.334, 5.821], [9.933, 8.222, 1.503], [5.341, 0.067, 0.482], [4.709, 6.665, 3.055], [8.983, 1.215, 7.761], [1.431, 8.778, 4.724], [6.51, 7.743, 6.276], [9.277, 7.62, 9.912], [6.824, 0.496, 4.609], [5.415, 1.012, 10.125], [1.421, 5.989, 1.967], [1.793, 2.503, 10.994], [8.465, 3.366, 1.134], [6.41, 5.399, 12.431], [3.178, 7.566, 10.353]], "Se": [[7.637, 2.314, 10.923], [10.85, 12.69, 10.533], [3.786, 11.308, 0.931], [13.248, 8.52, 12.53], [8.069, 8.859, 13.05], [2.773, 1.67, 6.266], [2.981, 8.022, 1.569], [1.802, 13.046, 3.429], [3.196, 11.146, 9.397], [0.329, 12.295, 13.078], [2.514, 1.572, 2.269], [11.516, 7.019, 13.093], [0.356, 2.184, 1.132], [7.185, 10.93, 5.128], [11.922, 7.74, 9.222], [6.006, 2.994, 4.186], [3.655, 11.576, 3.237], [12.565, 5.597, 9.799], [7.923, 11.095, 9.457], [1.111, 8.412, 7.326]]}}, "structure_relaxed_by_dft": {"cubic_cell_side_angstrom": 13.314, "positions_angstrom": {"S": [[11.337, 2.858, 3.493], [11.285, 3.519, 0.199], [5.607, 12.162, 11.929], [4.729, 8.555, 4.777], [12.085, 12.066, 8.188], [6.985, 3.403, 8.012], [9.272, 1.396, 5.905], [7.479, 11.873, 1.796], [12.898, 4.351, 5.878], [8.648, 9.913, 8.982], [8.147, 7.129, 4.133], [12.994, 13.226, 1.48], [10.507, 10.043, 0.834], [11.613, 2.916, 11.665], [1.513, 4.685, 12.207], [8.414, 5.095, 12.729], [6.21, 13.123, 7.304], [0.561, 12.981, 7.776], [9.311, 6.314, 8.339], [10.678, 11.753, 11.254], [13.225, 3.381, 4.076], [3.222, 3.273, 8.784], [2.541, 7.748, 8.22], [12.689, 11.21, 5.189], [0.768, 10.558, 3.801], [1.735, 12.929, 9.435], [2.557, 5.219, 4.23], [11.017, 11.786, 4.169], [2.39, 10.096, 11.141], [10.371, 4.654, 3.292], [3.563, 1.798, 12.229], [1.215, 3.021, 9.193], [9.584, 10.282, 4.178], [5.867, 3.771, 1.292], [10.772, 3.007, 8.182], [5.473, 5.522, 5.942], [5.828, 7.46, 0.534], [4.248, 0.165, 6.975], [8.532, 0.049, 2.686], [2.839, 4.617, 0.472], [6.393, 7.066, 9.716], [8.048, 1.35, 12.732], [5.324, 8.758, 10.261], [12.354, 7.475, 3.658]], "Sb": [[10.738, 4.821, 9.784], [12.925, 9.612, 0.67], [11.145, 6.071, 5.294], [7.44, 3.98, 5.666], [9.632, 7.767, 1.041], [5.561, 13.191, 0.839], [4.643, 6.449, 3.528], [8.663, 1.661, 8.365], [1.24, 8.24, 4.555], [6.791, 7.757, 5.947], [8.731, 7.793, 10.24], [7.413, 0.187, 4.979], [4.909, 0.708, 10.531], [1.241, 5.59, 2.186], [1.141, 2.288, 11.618], [8.308, 3.252, 1.067], [5.928, 5.224, 12.634], [3.092, 7.811, 10.695]], "Se": [[7.041, 2.326, 11.048], [11.315, 0.025, 9.884], [3.899, 11.314, 1.625], [12.752, 8.472, 11.637], [7.468, 8.716, 13.105], [3.638, 2.344, 6.837], [2.467, 7.959, 2.175], [2.372, 0.28, 4.071], [3.165, 11.236, 9.365], [0.237, 11.988, 13.0], [2.893, 1.778, 2.415], [11.595, 6.746, 12.768], [0.677, 1.812, 1.358], [8.049, 10.93, 5.594], [12.144, 7.748, 7.888], [5.941, 2.252, 4.333], [4.13, 12.006, 3.828], [13.029, 5.753, 8.832], [8.578, 11.317, 10.699], [0.87, 9.106, 8.027]]}}, "notes_on_the_results": {"why_null": "Values of r2scan_gap_ev and hse06_gap_ev that aren't known to be sound are left out."}, "run_times": ["the first learned potential's quench at 0.5 K/ps in LAMMPS, 4 melts to a run, 4 runs (399 to 401 atoms): 4,946 to 6,105 s each on 4 vCPUs (AMD EPYC, Intel Xeon).", "the second learned potential's quench at 0.5 K/ps in LAMMPS, 16 melts to a run: 7,625 s on 16 vCPUs (AMD EPYC).", "the second learned potential's quench of small cells in LAMMPS, 6 cells to a run: 125 s on 8 vCPUs (AMD EPYC).", "r²SCAN-D3 relaxation of the atoms in the DFT code, 6 cells to a run: 301 s on 16 vCPUs (AMD EPYC).", "HSE06 single point, 6 cells to a run: 130 s on 16 vCPUs (AMD EPYC).", "r²SCAN-D3 single point, 6 cells to a run: 70 s on 16 vCPUs (Intel Xeon)."]}